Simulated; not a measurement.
{"title": "Ordered monolayers of R–SH (R = butyl) on bare Ti(0001)", "method": "Plane-wave PAW DFT in VASP 6.6.1, at 0 K with no vibrations. rev-vdW-DF2 relaxed the structures, and r²SCAN+rVV10, optB88-vdW and BEEF-vdW are single points on those. The three vdW-DFs use VASP's recommended PAW datasets at 500 eV, and r²SCAN+rVV10 harder ones at 600 eV. The single points have real-space projectors, a dipole correction and on a metal a finer mesh of k-points than the relaxations. Smearing is Gaussian, of 0.15 eV on a metal and otherwise 0.03, and energies are extrapolated to none. At each density, rigid molecules with extended chains were packed from random starts, the learned potential PET-MAD-S with D3 relaxed and varied the best of those, and DFT relaxed the lowest few. The free molecule is the lowest of up to four conformers, with its chain extended. Where a layer seemed to lie too high it had a further start, which was built from a like layer with another tail or on a like face, or came from a longer search on the potential.", "known_errors": "This kind of calculation missed our marks against measured monolayers, each of which was compared at its measured density, or else at the one with the lowest energy per molecule. For 33 layers the change of work function was off by 0.5 to 0.6 eV (69 to 87%, by the functional), mostly too negative, which is about as poor as guessing one value. Only 8 of those were measured from a clean face, and there rev-vdW-DF2 was off by 0.4 eV (56%). The tilts of 22 were off by 23° (109%), mostly too large. The thicknesses of 13 were off by 18%, and the densities of 18 by 19%, both mostly too small. The energies are unchecked. A second, harder search of 55 random layers found a packing over 0.1 eV lower for 3 of them, by up to 0.3 eV (16%). It moved their changes of work function, which depend strongly on the packing, by about 0.14 eV (12%) on average, and by up to 1.6 eV. Finer k-points moved 16 layers' energies by at most 0.02 eV (0.3% on average). The layer is a perfect crystal with at most three molecules in its cell, on a flat face. So small a cell can space the heads unevenly, which overstates a layer's crowding. A real layer has disordered chains, domains and pinholes, and may rebuild the face, as thiolates do on Cu, Ag and Au by binding adatoms. The search started from the stated form of the head, with acidic protons free to move, so another form may be lower. No barrier to forming the layer, or to its falling apart, was calculated. The energies leave out the entropy that a gas loses on binding, and any solvent, so they don't by themselves say which density forms. ", "face": {"name": "bare Ti(0001)", "made": "The slab was cut from the bulk crystal, with 4 atomic layers. The lowest 2 are held at the bulk's places. It keeps the lattice constants of r²SCAN+rVV10, and was relaxed again in each layer's own cell.", "caveat": "This slab's lowest state is magnetic in r²SCAN+rVV10, and more weakly so in RPBE, which wasn't checked against a measurement. The values here are with no spin."}, "molecule": {"formula": "C₄H₁₀S", "smiles": "SCCCC", "R": "butyl"}, "equation": "R–SH → RS* + ½ H₂", "notation": "* marks what is on the face, and a negative energy is downhill from the clean face and the gas. A tilt is from the face's normal, and the thickness runs from the clean face's highest atom to each molecule's highest, both other than H, and is averaged over the cell's molecules. The change of work function is that of the vacuum level over the face, against that under the slab.", "layers": [{"molecules_per_nm²": 5.39, "area_per_molecule_Å²": 18.6, "molecules_in_the_cell": 2, "k_points": "6×9", "energy_of_the_equation_per_molecule_eV": {"rev-vdW-DF2": -3.06, "r²SCAN+rVV10": -3.28, "optB88-vdW": -3.19, "BEEF-vdW": -2.63}, "energy_per_area_in_rev-vdW-DF2_eV_per_nm²": -16.5, "change_of_work_function_eV": {"rev-vdW-DF2": -2.11, "r²SCAN+rVV10": -2.36, "optB88-vdW": -2.07, "BEEF-vdW": -1.99}, "work_function_of_the_clean_slab_eV": {"rev-vdW-DF2": 4.58, "r²SCAN+rVV10": 4.63, "optB88-vdW": 4.58, "BEEF-vdW": 4.53}, "tilt_of_each_tail_degrees": [39, 21], "thickness_Å": 6.6, "gauche_bonds_within_the_cell's_tails": 0, "each_molecule's_bonds_to_the_face_Å": ["S–Ti 2.38, S–Ti 2.40, S–Ti 2.55, S–Ti 2.78", "S–Ti 2.39, S–Ti 2.41, S–Ti 2.58, S–Ti 2.80"], "packings_relaxed_with_the_potential": 79, "DFT's_other_packings_above_it_eV_per_molecule": [0.09, 0.09], "doubts": ["Some of these results are doubtful; see the notes after them."], "notes_on_the_results": {"doubts": ["A run with spin in rev-vdW-DF2, on the relaxations' k-points, kept 3.2 μB a cell, which the values leave out."]}}, {"molecules_per_nm²": 4.49, "area_per_molecule_Å²": 22.3, "molecules_in_the_cell": 1, "k_points": "9×9", "energy_of_the_equation_per_molecule_eV": {"rev-vdW-DF2": -2.98, "r²SCAN+rVV10": -3.23, "optB88-vdW": -3.1, "BEEF-vdW": -2.64}, "energy_per_area_in_rev-vdW-DF2_eV_per_nm²": -13.4, "change_of_work_function_eV": {"rev-vdW-DF2": -1.94, "r²SCAN+rVV10": -2.21, "optB88-vdW": -1.92, "BEEF-vdW": -1.83}, "work_function_of_the_clean_slab_eV": {"rev-vdW-DF2": 4.58, "r²SCAN+rVV10": 4.63, "optB88-vdW": 4.58, "BEEF-vdW": 4.53}, "tilt_of_each_tail_degrees": [44], "thickness_Å": 6.1, "gauche_bonds_within_the_cell's_tails": 0, "each_molecule's_bonds_to_the_face_Å": ["S–Ti 2.41, S–Ti 2.41, S–Ti 2.42"], "packings_relaxed_with_the_potential": 52, "DFT's_other_packings_above_it_eV_per_molecule": [0.01, 0.05], "doubts": ["Some of these results are doubtful; see the notes after them."], "notes_on_the_results": {"doubts": ["A run with spin in rev-vdW-DF2, on the relaxations' k-points, kept 1.8 μB a cell, which the values leave out."]}}, {"molecules_per_nm²": 3.85, "area_per_molecule_Å²": 26.0, "molecules_in_the_cell": 2, "k_points": "4×8", "energy_of_the_equation_per_molecule_eV": {"rev-vdW-DF2": -3.16, "r²SCAN+rVV10": -3.43, "optB88-vdW": -3.27, "BEEF-vdW": -2.75}, "energy_per_area_in_rev-vdW-DF2_eV_per_nm²": -12.2, "change_of_work_function_eV": {"rev-vdW-DF2": -1.65, "r²SCAN+rVV10": -1.87, "optB88-vdW": -1.63, "BEEF-vdW": -1.55}, "work_function_of_the_clean_slab_eV": {"rev-vdW-DF2": 4.58, "r²SCAN+rVV10": 4.62, "optB88-vdW": 4.58, "BEEF-vdW": 4.53}, "tilt_of_each_tail_degrees": [58, 60], "thickness_Å": 5.4, "gauche_bonds_within_the_cell's_tails": 0, "each_molecule's_bonds_to_the_face_Å": ["S–Ti 2.39, S–Ti 2.41, S–Ti 2.61, S–Ti 2.81", "S–Ti 2.37, S–Ti 2.39, S–Ti 2.62, S–Ti 2.79"], "packings_relaxed_with_the_potential": 76, "DFT's_other_packings_above_it_eV_per_molecule": [0.04, 0.05, 0.11], "doubts": ["Some of these results are doubtful; see the notes after them."], "notes_on_the_results": {"doubts": ["A run with spin in rev-vdW-DF2, on the relaxations' k-points, kept 4.1 μB a cell, which the values leave out."]}}], "between_the_densities": {"molecules_per_nm²_with_the_lowest_energy_per_molecule": {"rev-vdW-DF2": 3.85, "r²SCAN+rVV10": 3.85, "optB88-vdW": 3.85, "BEEF-vdW": 3.85}, "one_density_is_within_0.05_eV_of_the_lowest_in_every_method": true, "energy_of_each_added_molecule_eV": {"from 3.85 to 4.49 per nm²": {"rev-vdW-DF2": -1.9, "r²SCAN+rVV10": -2.0, "optB88-vdW": -2.1, "BEEF-vdW": -1.9}, "from 4.49 to 5.39 per nm²": {"rev-vdW-DF2": -3.5, "r²SCAN+rVV10": -3.5, "optB88-vdW": -3.7, "BEEF-vdW": -2.6}}, "note": "An added molecule's energy is a small difference between two layers, which magnifies their errors several times."}, "structure_of_one_layer": {"molecules_per_nm²": 4.49, "cell_Å": [[4.391, 2.535, 0.0], [-4.391, 2.535, 0.0], [0.0, 0.0, 30.0]], "atoms_Å": ["Ti 0.00 1.69 1.00 held", "Ti 1.46 0.85 3.31 held", "Ti -0.03 1.52 5.67", "Ti -3.04 3.35 7.97", "Ti 2.93 1.69 1.00 held", "Ti 0.00 3.38 3.31 held", "Ti -1.62 4.28 5.66", "Ti -0.02 3.36 7.65", "Ti -2.93 1.69 1.00 held", "Ti -1.46 0.85 3.31 held", "Ti 1.59 4.29 5.66", "Ti 2.85 3.26 7.98", "S -1.35 2.58 9.51", "C -0.85 3.02 11.25", "C -1.82 4.01 11.87", "C -1.36 4.49 13.25", "C -2.35 5.45 13.89", "H 0.17 3.44 11.15", "H -0.79 2.07 11.81", "H -1.93 4.87 11.19", "H -2.82 3.54 11.94", "H -1.21 3.62 13.92", "H -0.37 4.97 13.16", "H -2.51 6.34 13.26", "H -2.00 5.80 14.88", "H -3.34 4.97 14.04"]}, "run_times": ["rev-vdW-DF2 relaxation of a molecule in VASP, with the learned potential PET-MAD-S choosing the steps, 2 runs (15 atoms): 190 to 277 s each on 32 vCPUs (AMD EPYC).", "single points of a molecule in VASP, in rev-vdW-DF2, optB88-vdW, BEEF-vdW (15 atoms): 207 s on 32 vCPUs (Intel Xeon).", "single points of a molecule in VASP, in r²SCAN+rVV10 (15 atoms): 176 s on 32 vCPUs (Intel Xeon).", "rev-vdW-DF2 relaxation of a molecule in VASP, with the learned potential PET-MAD-S choosing the steps (2 atoms): 160 s on 8 vCPUs (AMD EPYC).", "single points of a molecule in VASP, in rev-vdW-DF2, optB88-vdW, BEEF-vdW (2 atoms): 206 s on 8 vCPUs (AMD EPYC).", "single points of a molecule in VASP, in r²SCAN+rVV10 (2 atoms): 183 s on 8 vCPUs (AMD EPYC).", "search over packings with the learned potential PET-MAD-S and D3, 3 runs (48 to 56 atoms): 204 to 477 s each on 32 vCPUs (AMD EPYC).", "rev-vdW-DF2 relaxation in VASP, with the learned potential PET-MAD-S choosing the steps, 13 runs (12 to 48 atoms): 582 to 11,542 s each on 16 vCPUs (AMD EPYC, Intel Xeon).", "single points in VASP, in rev-vdW-DF2, optB88-vdW, BEEF-vdW, 6 runs (12 to 48 atoms): 1,352 to 5,173 s each on 16 vCPUs (AMD EPYC, Intel Xeon).", "single points in VASP, in r²SCAN+rVV10, 6 runs (12 to 56 atoms): 2,816 to 7,722 s each on 32 vCPUs (AMD EPYC, Intel Xeon).", "single points in VASP, in rev-vdW-DF2, with spin, 2 runs (26 to 48 atoms): 1,261 to 2,220 s each on 16 vCPUs (AMD EPYC, Intel Xeon).", "search over packings with the learned potential PET-MAD-S and D3 (26 atoms): 114 s on 16 vCPUs (AMD EPYC).", "rev-vdW-DF2 relaxation in VASP, with the learned potential PET-MAD-S choosing the steps, 4 runs (56 atoms): 1,316 to 4,893 s each on 32 vCPUs (AMD EPYC, Intel Xeon).", "single points in VASP, in rev-vdW-DF2, optB88-vdW, BEEF-vdW, 2 runs (56 atoms): 3,160 to 3,382 s each on 32 vCPUs (AMD EPYC).", "single points in VASP, in rev-vdW-DF2, with spin (56 atoms): 1,057 s on 32 vCPUs (Intel Xeon)."]}